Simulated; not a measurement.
{"series": "Adsorption of NH on bare oxides", "what_changes": "the oxide", "about": "These values are gathered from the members' own records, and the series may have further members that aren't given here. A pair of members is compared in the methods that have both. The methods disagree on it if two put it in opposite orders, each by more than any stated margin, and it's otherwise too close to tell if one is within that margin. Signs are counted likewise. A percentage is null where the mean size is within the margin. Agreement between methods doesn't show that they're right.", "quantities": [{"quantity": "adsorption energy, in eV", "methods_and_checks": ["Plane-wave PAW DFT, with one adsorbate in a periodic slab's cell. A learned potential proposed the poses, r²SCAN+rVV10 relaxed the best, and the other functionals took its lowest structure, which they relaxed again on metals and left as it was elsewhere, so another form may be lower in them. Each value is for the lowest structure found in which the adsorbate stays whole, counted from the clean slab and the free adsorbate, and is negative for binding. A member that reacted in every start, or in effect in its lowest structure, is missing. Reactions weren't searched for and no barrier was calculated, so a member with no remark on a lower product may be only metastable too. Members can also differ in their cell, as each one's coverage shows, and unlike surfaces in their slab's thickness and in how fully they're ended."], "members": [{"member": "bare α-Al₂O₃(0001)", "note": "0.7 per nm²; N bonded to the surface's Al at 1.86 Å, hydrogen-bonded; its class is unchecked against measurements", "r²SCAN+rVV10": -1.64, "rev-vdW-DF2": -1.91, "RPBE-D3": -1.67, "HSE06-D3": -1.6, "ωB97M-V": -1.68}, {"member": "bare anatase TiO₂(101)", "note": "0.9 per nm²; N bonded to the surface's Ti at 2.02 Å, with 1 Ti–O bond of the slab opened; its class is unchecked against measurements", "r²SCAN+rVV10": -1.84, "rev-vdW-DF2": -2.08, "RPBE-D3": -1.85, "HSE06-D3": -1.92, "ωB97M-V": -1.8}, {"member": "bare monoclinic ZrO₂(-111)", "note": "0.8 per nm²; N bonded to the surface's Zr at 2.28 Å; its class is unchecked against measurements", "r²SCAN+rVV10": -2.39, "rev-vdW-DF2": -2.58, "RPBE-D3": -2.23, "HSE06-D3": -2.47, "ωB97M-V": -2.47}, {"member": "bare monoclinic HfO₂(-111)", "note": "0.8 per nm²; N bonded to the surface's Hf at 2.25 Å; its class is unchecked against measurements", "r²SCAN+rVV10": -2.38, "rev-vdW-DF2": -2.54, "RPBE-D3": -2.17, "HSE06-D3": -2.41, "ωB97M-V": -2.42}], "agreement": {"margin": 0.05, "all methods": {"on_each_member's_sign": {"agree": 4, "disagree": 0}, "on_each_pair's_order": {"agree": 5, "disagree": 0, "too_close_to_tell": 1}}, "rev-vdW-DF2 against r²SCAN+rVV10": {"on_each_member's_sign": {"agree": 4, "disagree": 0}, "on_each_pair's_order": {"agree": 5, "disagree": 0, "too_close_to_tell": 1}, "mean_difference": -0.215, "mean_absolute_difference_as_percent_of_the_mean_size": 10.4, "mean_absolute_difference_in_changes_between_members_as_percent_of_their_mean_size": 13.6}, "RPBE-D3 against r²SCAN+rVV10": {"on_each_member's_sign": {"agree": 4, "disagree": 0}, "on_each_pair's_order": {"agree": 5, "disagree": 0, "too_close_to_tell": 1}, "mean_difference": 0.0825, "mean_absolute_difference_as_percent_of_the_mean_size": 5.0, "mean_absolute_difference_in_changes_between_members_as_percent_of_their_mean_size": 31.9}, "HSE06-D3 against r²SCAN+rVV10": {"on_each_member's_sign": {"agree": 4, "disagree": 0}, "on_each_pair's_order": {"agree": 5, "disagree": 0, "too_close_to_tell": 1}, "mean_difference": -0.0375, "mean_absolute_difference_as_percent_of_the_mean_size": 2.8, "mean_absolute_difference_in_changes_between_members_as_percent_of_their_mean_size": 14.7}, "ωB97M-V against r²SCAN+rVV10": {"on_each_member's_sign": {"agree": 4, "disagree": 0}, "on_each_pair's_order": {"agree": 5, "disagree": 0, "too_close_to_tell": 1}, "mean_difference": -0.03, "mean_absolute_difference_as_percent_of_the_mean_size": 2.4, "mean_absolute_difference_in_changes_between_members_as_percent_of_their_mean_size": 12.9}}}]}